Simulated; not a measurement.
{"formula": "Sc3(SeO3)4F", "space_group": "P6_3", "property": "orbital make-up of the electronic states", "method": {"name": "r²SCAN, with Löwdin's projections of the states", "program": "our DFT code", "known_error": "In our tests on 61 crystals, our DFT code and VASP agreed within 0.05 eV on a centre and 1 point on a share nine times in ten, but another choice of orbitals often changes a share by 10 to 60% of itself, and typically moves a centre by 0.1 eV, or by 0.3 for an early metal's d and 0.7 for a metal's p."}, "notes": ["Our DFT code projects the states on free atoms' orbitals, made orthogonal by Löwdin's method, and our own script averages over energy, so counts and shares are approximate.", "A shell's centre is the mean energy of the middle 80% of its filled states, over all its element's atoms, and its marks are the means around their 10% and 90% points. Its count includes its share of the bonds, so a formally empty shell has one too.", "What a shell has below the lowest energy that is counted, as in the 2s bands of N, O and F, is left out, so its count can be short.", "Energies are from the valence-band top, and states are counted down to −12 eV. A shell may have gaps between its marks, so its centre is a mean and needn't be a level. Weight in a distant band can pull a mark far out, and the centre too.", "The shares of the highest filled and the lowest empty state are means over any states that are degenerate with them. Those within 0.3 eV can differ, since a flatter band nearby can outweigh that state.", "The rest of the states lies in shells that aren't named, such as most elements' outer s, or in no orbital, as between the atoms. Most metals' empty p shells aren't projected on, so their neighbours' counts and shares take in part of that weight.", "The d shell of Sc is wide enough to take in part of the neighbours' states, so its weight in the filled states can be too high.", "These states are calculated without spin–orbit coupling, which would split Se 4p.", "The remaining notes are on the crystal's structure and ground state.", "The gap in r²SCAN is typically 20 to 30% too narrow, by our tests."], "values": {"filled_shells": {"Sc 3d": {"electrons_per_atom": 1.1, "centre_eV": -2.98, "lower_mark_eV": -6.3, "upper_mark_eV": -0.7}, "Se 4p": {"electrons_per_atom": 2.1, "centre_eV": -4.45, "lower_mark_eV": -5.9, "upper_mark_eV": -0.9}, "O 2p": {"electrons_per_atom": 4.9, "centre_eV": -2.35, "lower_mark_eV": -5.8, "upper_mark_eV": -0.4}, "F 2p": {"electrons_per_atom": 5.6, "centre_eV": -3.58, "lower_mark_eV": -4.6, "upper_mark_eV": -1.9}}, "shares_within_0.3_eV_of_the_valence_band_top_percent": {"O 2p": 79, "Se 4p": 8, "Sc 3d": 3, "F 2p": 1, "the rest": 9}, "shares_within_0.3_eV_of_the_conduction_band_bottom_percent": {"Sc 3d": 62, "Se 4p": 22, "O 2p": 6, "the rest": 9}, "shares_of_the_highest_filled_state_percent": {"O 2p": 73, "Se 4p": 12, "Sc 3d": 2, "F 2p": 1, "the rest": 13}, "shares_of_the_lowest_empty_state_percent": {"Sc 3d": 64, "Se 4p": 22, "O 2p": 5, "F 2p": 1, "the rest": 8}}, "structure": {"cell": {"a": 9.66, "c": 6.783}, "sites": [["Sc", "6c", 0.0685, 0.5287, 0], ["Se", "2b", "1/3", "2/3", 0.599], ["Se", "6c", 0.1402, 0.3003, 0.2828], ["O", "6c", 0.0767, 0.719, 0.4577], ["O", "6c", 0.0984, 0.4551, 0.2926], ["O", "6c", 0.1107, 0.7553, 0.0685], ["O", "6c", 0.1544, 0.5378, 0.7103], ["F", "2b", "1/3", "2/3", 0.0327]], "relaxed_in": "r²SCAN", "starting_structure": "a guess, made by putting other elements into another crystal's structure, and relaxing or resizing it with learned potentials"}, "ground_state": {"method": "r²SCAN", "program": "our DFT code", "energy_above_hull_meV_per_atom": 1, "magnetic_order": "none"}, "run_times": {"this_property": ["Our DFT code, r²SCAN single point with density of states (40 atoms, 36 k-points, 392-point k-mesh for the density of states): 1.9 min on 16 vCPUs (AMD EPYC)."]}}